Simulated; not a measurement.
{"formula": "Pt3Ge", "space_group": "Imma", "property": "orbital make-up of the electronic states", "method": {"name": "r²SCAN, with Löwdin's projections of the states", "program": "our DFT code", "known_error": "In our tests on 61 crystals, our DFT code and VASP agreed within 0.05 eV on a centre and 1 point on a share nine times in ten, but another choice of orbitals often changes a share by 10 to 60% of itself, and typically moves a centre by 0.1 eV, or by 0.3 for an early metal's d and 0.7 for a metal's p."}, "notes": ["Our DFT code projects the states on free atoms' orbitals, made orthogonal by Löwdin's method, and our own script averages over energy, so counts and shares are approximate.", "A shell's centre is the mean energy of the middle 80% of its filled states, over all its element's atoms, and its marks are the means around their 10% and 90% points. Its count includes its share of the bonds, so a formally empty shell has one too.", "Energies are from the Fermi level, and states are counted down to −12 eV, or −17 for Ge 4s and Ge 4p. A shell may have gaps between its marks, so its centre is a mean and needn't be a level. Weight in a distant band can pull a mark far out, and the centre too.", "Densities of states are of both spins, and are converged to about 5%, except beside narrow peaks and in dips. Those at the Fermi level are averaged over about 0.1 eV, so beside a steep edge they take in its tail.", "The rest of the states lies in shells that aren't named, such as most elements' outer s, or in no orbital, as between the atoms. Most metals' empty p shells aren't projected on, so their neighbours' counts and shares take in part of that weight.", "These states are calculated without spin–orbit coupling, which would split Pt 5d."], "caution": "The crystal's structure or ground state is in some doubt; see the notes after the results.", "values": {"filled_shells": {"Pt 5d": {"electrons_per_atom": 9.0, "centre_eV": -3.55, "lower_mark_eV": -6.1, "upper_mark_eV": -1.2}, "Ge 4s": {"electrons_per_atom": 1.5, "centre_eV": -9.61, "lower_mark_eV": -11.7, "upper_mark_eV": -1.9}, "Ge 4p": {"electrons_per_atom": 2.6, "centre_eV": -5.51, "lower_mark_eV": -7.7, "upper_mark_eV": -2.2}}, "states_at_the_fermi_level_per_eV_per_atom": 0.19, "mean_states_per_eV_per_atom_in_ranges_from_the_fermi_level": {"−1.5 to 0 eV": 0.75, "−0.3 to 0 eV": 0.39, "0 to 0.3 eV": 0.14, "0 to 1.5 eV": 0.39}, "shares_at_the_fermi_level_percent": {"Pt 5d": 82, "Ge 4p": 8, "Ge 4s": 5, "the rest": 5}, "states_at_the_fermi_level_per_eV_per_atom_of_its_element": {"Pt 5d": 0.2, "Ge 4s": 0.035, "Ge 4p": 0.059}}, "structure": {"cell": {"a": 5.638, "b": 8.014, "c": 5.436}, "sites": [["Pt", "4e", 0, 0.25, 0.0881], ["Pt", "8g", 0.25, 0.5348, 0.25], ["Ge", "4e", 0, 0.25, 0.534]], "relaxed_in": "r²SCAN", "starting_structure": "a guess, made by putting other elements into another crystal's structure, and relaxing or resizing it with learned potentials"}, "ground_state": {"method": "r²SCAN", "program": "our DFT code", "energy_above_hull_meV_per_atom": 9, "magnetic_order": "none"}, "notes_on_the_results": {"notes": ["Within 1.5 eV of the Fermi level the density of states, per eV and atom and averaged over about 0.1 eV, is highest (1.34) at −1.45 eV. Within 1.5 eV of the Fermi level it is lowest (0.13) at +0.15 eV.", "The remaining notes are on the crystal's structure and ground state.", "Another structure of this formula, one built by analogy with a form of Pt₃Si, in space group C2/m, lies 6 meV per atom below the crystal."]}, "run_times": {"this_property": ["Our DFT code, r²SCAN single point with density of states (8 atoms, 9×9×9 k-mesh, 17×17×17 k-mesh for the density of states): 37 s on 16 vCPUs (AMD EPYC)."]}}